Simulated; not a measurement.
{"series": "The head-to-tail 90° wall on (011), a twin that exchanges b and c, by the operation (a,c,b), moving so that each oxygen stays within its own tetrahedron of cations, in HfO₂, on its own relaxed lattice, with a defect at (0.25, 0.75, 0.25) of the non-polar parent's cell, in a supercell of 264 sites", "what_changes": "the defect", "about": "These values are gathered from the members' own records, and the series may have further members that aren't given here. A pair of members is compared in the methods that have both. The methods disagree on it if two put it in opposite orders, each by more than any stated margin, and it's otherwise too close to tell if one is within that margin. Signs are counted likewise. A percentage is null where the mean size is within the margin. Agreement between methods doesn't show that they're right.", "quantities": [{"quantity": "the defect's binding energy to the wall, in eV", "methods_and_checks": ["Plane-wave PAW DFT at 0 K in the DFT code. The structures are r²SCAN+rVV10's, and the other methods are single points on those, scaled to their own lattices. No measured binding energy was found. In cells of 1.5 to 2.25 times the area, those of 54 cases in wurtzites changed on average by 7% of their mean size (one more took another form), three in PbTiO₃ by 27% and nine in HfO₂ by 23%."], "members": [{"member": "N in place of O, with a charge of −1", "note": "The potential steps by 0.10 V at the wall, and the periodic cell distorts that, which can move this charged defect's energies by about 0.05 eV. At 2 of its places the flat wall was no minimum, and all or part of it moved with no barrier. The lowest place is at an end of the range, so a deeper one may lie beyond it.", "r²SCAN+rVV10": 0.066, "r²SCAN": 0.059, "PBEsol": 0.055, "LDA": 0.062, "HSE06": 0.061}, {"member": "a vacancy of O, neutral", "note": "At 2 of its places the flat wall was no minimum, and all or part of it moved with no barrier.", "r²SCAN+rVV10": 0.25, "r²SCAN": 0.24, "PBEsol": 0.221, "LDA": 0.231, "HSE06": 0.244}], "agreement": {"margin": 0.02, "all methods": {"on_each_member's_sign": {"agree": 2, "disagree": 0}, "on_each_pair's_order": {"agree": 1, "disagree": 0}}, "r²SCAN against r²SCAN+rVV10": {"on_each_member's_sign": {"agree": 2, "disagree": 0}, "on_each_pair's_order": {"agree": 1, "disagree": 0}, "mean_difference": -0.0085, "mean_absolute_difference_as_percent_of_the_mean_size": 5.4, "mean_absolute_difference_in_changes_between_members_as_percent_of_their_mean_size": 1.6}, "PBEsol against r²SCAN+rVV10": {"on_each_member's_sign": {"agree": 2, "disagree": 0}, "on_each_pair's_order": {"agree": 1, "disagree": 0}, "mean_difference": -0.02, "mean_absolute_difference_as_percent_of_the_mean_size": 12.7, "mean_absolute_difference_in_changes_between_members_as_percent_of_their_mean_size": 9.8}, "LDA against r²SCAN+rVV10": {"on_each_member's_sign": {"agree": 2, "disagree": 0}, "on_each_pair's_order": {"agree": 1, "disagree": 0}, "mean_difference": -0.0115, "mean_absolute_difference_as_percent_of_the_mean_size": 7.3, "mean_absolute_difference_in_changes_between_members_as_percent_of_their_mean_size": 8.2}, "HSE06 against r²SCAN+rVV10": {"on_each_member's_sign": {"agree": 2, "disagree": 0}, "on_each_pair's_order": {"agree": 1, "disagree": 0}, "mean_difference": -0.0055, "mean_absolute_difference_as_percent_of_the_mean_size": 3.5, "mean_absolute_difference_in_changes_between_members_as_percent_of_their_mean_size": 0.5}}}, {"quantity": "the highest climb to pass the defect, in the harder direction, less the clean wall's barrier, in eV", "methods_and_checks": ["Plane-wave PAW DFT at 0 K in the DFT code. The structures are r²SCAN+rVV10's, and the other methods are single points on those, scaled to their own lattices. These barriers are for a periodic cell, and none has been checked against a measurement. In AlN eight defects' effects on one changed by 100% of their mean size, on average, in a cell of twice the area."], "members": [{"member": "N in place of O, with a charge of −1", "note": "The potential steps by 0.10 V at the wall, and the periodic cell distorts that, which can move this charged defect's energies by about 0.05 eV. At 2 of its places the flat wall was no minimum, and all or part of it moved with no barrier. The lowest place is at an end of the range, so a deeper one may lie beyond it. Switching carries the defect along, and a wall that leaves it behind wasn't calculated.", "r²SCAN+rVV10": 0.499, "r²SCAN": 0.478, "PBEsol": 0.485, "LDA": 0.511, "HSE06": 0.505}, {"member": "a vacancy of O, neutral", "note": "At 2 of its places the flat wall was no minimum, and all or part of it moved with no barrier. Switching carries the defect along, and a wall that leaves it behind wasn't calculated.", "r²SCAN+rVV10": 0.525, "r²SCAN": 0.519, "PBEsol": 0.48, "LDA": 0.474, "HSE06": 0.5}], "agreement": {"margin": 0.02, "all methods": {"on_each_member's_sign": {"agree": 2, "disagree": 0}, "on_each_pair's_order": {"agree": 0, "disagree": 1}}, "r²SCAN against r²SCAN+rVV10": {"on_each_member's_sign": {"agree": 2, "disagree": 0}, "on_each_pair's_order": {"agree": 1, "disagree": 0}, "mean_difference": -0.0135, "mean_absolute_difference_as_percent_of_the_mean_size": 2.6, "mean_absolute_difference_in_changes_between_members_as_percent_of_their_mean_size": 57.7}, "PBEsol against r²SCAN+rVV10": {"on_each_member's_sign": {"agree": 2, "disagree": 0}, "on_each_pair's_order": {"agree": 0, "disagree": 0, "too_close_to_tell": 1}, "mean_difference": -0.0295, "mean_absolute_difference_as_percent_of_the_mean_size": 5.8, "mean_absolute_difference_in_changes_between_members_as_percent_of_their_mean_size": 119.2}, "LDA against r²SCAN+rVV10": {"on_each_member's_sign": {"agree": 2, "disagree": 0}, "on_each_pair's_order": {"agree": 0, "disagree": 1}, "mean_difference": -0.0195, "mean_absolute_difference_as_percent_of_the_mean_size": 6.2, "mean_absolute_difference_in_changes_between_members_as_percent_of_their_mean_size": 242.3}, "HSE06 against r²SCAN+rVV10": {"on_each_member's_sign": {"agree": 2, "disagree": 0}, "on_each_pair's_order": {"agree": 0, "disagree": 0, "too_close_to_tell": 1}, "mean_difference": -0.0095, "mean_absolute_difference_as_percent_of_the_mean_size": 3.0, "mean_absolute_difference_in_changes_between_members_as_percent_of_their_mean_size": 119.2}}}]}